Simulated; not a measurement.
{"capacitor": "A film of polar (Pca2₁) HfO₂ (001), 8 cation planes thick, at the polar bulk's lattice, between RhAl(110) electrodes, polarised upwards, with one O moved from the film's outermost layer into the electrode at the top face", "model": "It's a periodic stack at 0 K, which starts as one domain with abrupt, coherent interfaces, though the search may move their outermost anions. One slab of the electrode joins the film's top to the next image's bottom, which shorts the capacitor. The cell's area is 78.5 Å², each plane has 6 of the film's cations, and the electrodes are strained onto it. Unless a change is named, the film starts stoichiometric, with each face ending in half of a plane of O, one for each outermost cation. Polarisation is counted from the cubic fluorite's, with every O kept between its two planes of cations.", "method": "Plane-wave PAW DFT in VASP 6.6.1 at 520 eV, with 2 irreducible k-points, Gaussian smearing of 0.15 eV and no spin. For each face the learned potential PET-MAD proposed structures, from a basin-hopping search of the registry and the outermost atoms' places, at one orientation of the electrode. Where it found several low ones, they were ranked by three DFT steps each, in a film of 6 cation planes whose middle was held as in the bulk. The whole stack's atoms and its third cell vector were then relaxed in r²SCAN+rVV10, with PET-MAD proposing the steps. Every other method is a single point on that structure. In that relaxed stack PET-MAD tried 18 anions to take and 24 places for the atom. After three DFT steps its best starts had 0.00 eV and -0.34 eV (where the defect left its sort of site) over the one that was relaxed in r²SCAN+rVV10, as a neutral cell. The defect repeats every 79 Å² (1.3×10¹⁴ cm⁻²), with its nearest image 5.2 Å away. A defect can trade electrons with the electrodes, and a charged one is then a sheet of charge, which can cost more than a dilute one would. No atom enters or leaves the cell. Where atoms took each other's sites, the defect is given where it ended. The emptied site is carried with the cation planes beside it. The bands' shifts are those of the electrostatic potential at the cations. A barrier is the distance from the Fermi level to the film's band edge, extrapolated to its outermost cations along the straight line of the electrostatic potential at its middle's atoms, whose slope is the field. In a polar (001) fluorite that line is fitted with a tail from each face, which falls to 31% a plane, so its field is the one that the middle would have without the faces' distortions. r²SCAN+rVV10's edges are those of a crystal that repeats the film's middle, on a Γ-centred mesh and without spin–orbit coupling. A layer's offset is null where it lacks a fifth or more of the bulk's anions. The outermost layer has the O on both sides of the outermost cations.", "known_errors": "Against measurements of which electrode takes more oxygen from Hf₀.₅Zr₀.₅O₂, three of four pairs are in the right order, which just misses our mark. TiN rightly comes before RuO₂, Mo and Pt, but W wrongly comes after Pt, by 0.3 eV (9%). Faces of nearly the same energy can have very different barriers, and the search can miss a lower one. Between HfO₂, Hf₀.₅Zr₀.₅O₂ and ZrO₂ on one electrode, beyond the usual shift between those films, 30% of the barriers differed by over 0.25 eV (14% of their mean), and the worst by 2.5 eV, which can reverse the change on switching. So such a difference may come from the face that was found, and not from the film or electrode.", "numerical_checks": "The relaxation took 11 DFT points, and left a largest force of 0.027 eV/Å. A single point with spin ended with no moment over 0.05 µB.", "the_film's_bulk": {"lattice": "stress-free", "atoms_in_its_cell": 12, "that_cell's_r²SCAN+rVV10_edges_A": [5.221, 5.012, 5.035], "angles_deg": [90.0, 90.0, 90.0], "gaps_eV": {"r²SCAN+rVV10": 4.95, "PBEsol": 4.36, "LDA": 4.28, "RPBE": 4.54, "TASK": 5.82, "HSE06": 6.12}, "the_polar_phase's_r²SCAN+rVV10_polarisation_across_the_film_uC_per_cm2": 54.8, "its_PBEsol_optical_permittivity": 5.0}, "the_electrodes": {"crystal": "CsCl-type RhAl", "face": "RhAl(110)", "r²SCAN+rVV10_bulk_a_b_c_A": [2.975, 2.975, 2.975], "principal_strains_to_fit_the_film_percent": [3.2, 1.3], "atomic_planes": 5, "atoms_in_its_first_plane": {"Al": 6, "Rh": 6}}, "energy_to_make_it_eV": {"r²SCAN+rVV10": 2.89, "PBEsol": 2.81, "LDA": 2.69, "RPBE": 2.88, "the_methods_agree_in_sign": "yes", "PBEsol_on_a_finer_k-mesh": 2.82}, "without_the_defect": {"outcome": "It stays polar, with 110% of the bulk's polarisation across its middle.", "r²SCAN+rVV10_barriers_at_the_bottom_and_top_eV": {"for_electrons": [1.95, 2.6], "for_holes": [3.05, 2.4]}, "r²SCAN+rVV10_upward_field_MV_per_cm": 3.7}, "r²SCAN+rVV10_surroundings": {"the_emptied_site": {"height_above_the_bottom_cation_plane_A": 17.91, "its_nearest_atoms_before_A": "Hf 1.94; Hf 1.97; Rh 2.15; O 2.58; O 2.65; O 2.71; O 2.81; O 2.83", "and_after_A": "Rh 1.73; Hf 1.84; Hf 2.04; Al 2.38; O 2.39; O 2.45; O 2.81; O 2.85"}, "the_moved_or_added_atom": {"height_above_the_bottom_cation_plane_A": 20.71, "its_nearest_atoms_A": "Al 1.78; Al 1.78; Rh 2.27; Rh 2.29; O 2.61; Rh 2.71; Rh 2.76", "Bader_charge_e": -1.49, "depth_past_the_electrode's_first_plane_of_metal_A": 0.8}, "electrons_that_the_electrode's_own_atoms_gain_at_the_bottom_and_top_by_Bader": [-0.02, -0.56], "cation_planes_from_the_bottom": {"height_A": [0.0, 2.49, 5.01, 7.53, 10.04, 12.55, 15.04, 17.47], "cations'_offset_above_their_layer's_anions_A": [null, 0.29, 0.3, 0.31, 0.31, 0.32, 0.32, null], "that_offset_in_the_bulk_A": [0.29, 0.29, 0.29, 0.29, 0.29, 0.29, 0.29, 0.29], "states_at_the_Fermi_level_per_eV_and_cation": [0.078, 0.0043, 0.00027, 2.3e-05, 2.9e-05, 0.00034, 0.0042, 0.081], "cations'_mean_Bader_charge_e": [2.52, 2.65, 2.65, 2.65, 2.66, 2.66, 2.65, 2.35], "that_offset_without_the_defect_A": [null, 0.3, 0.31, 0.31, 0.32, 0.32, 0.33, null], "the_defect's_shift_of_the_bands_against_the_Fermi_level_eV": [-0.03, -0.06, -0.09, -0.12, -0.15, -0.17, -0.18, -0.16]}}, "r²SCAN+rVV10_structure": {"formula": "O96Hf48Al30Rh30", "cell_A": [[5.221, 0.0, 0.0], [0.0, 15.035, 0.0], [2.469, 3.441, 31.083]], "only_these_atoms_are_printed": "those within 4.5 Å of the defect", "the_emptied_site_x_y_z_A": [1.73, 6.36, 17.91], "atoms_x_y_z_A": "Hf 5.13 4.86 14.93; Hf 2.57 7.58 15.02; O 3.40 5.85 15.65; O 0.82 6.58 15.71; O 1.37 4.06 16.22; O 4.08 3.51 16.25; O 1.47 8.91 16.42; O 4.08 8.47 16.42; O 2.22 2.00 17.21; Hf 0.27 2.58 17.37; Hf 0.34 7.47 17.44; Hf 2.89 4.75 17.44; Hf 2.93 9.89 17.57; O 4.16 6.19 18.16; Rh 1.09 5.51 19.27; Al 3.25 6.48 19.74; Rh 4.50 3.22 19.78; Al 1.95 3.38 20.00; Rh 2.48 8.79 20.03; Al 5.13 8.89 20.14; O 4.58 5.82 20.71; Al 3.45 2.34 22.01; Al 5.18 4.77 22.01; Al 1.61 7.41 22.05; Rh 2.45 4.86 22.08; Rh 0.80 2.33 22.09; Rh 4.18 7.55 22.16; Rh 0.73 6.17 24.09; Rh 4.25 3.65 24.11; Al 3.37 6.14 24.14"}, "notes_on_the_results": {"doubts": ["In this stack, the top electrode's plane 1, counted from the film, rearranged, with atoms 0.4 Å (rms) from its crystal's sites.", "At one face or both, the electrode's atoms moved by a median of up to 0.4 Å against the film, so the energy includes its sliding or rearranging."]}, "run_times": ["r²SCAN+rVV10 relaxation of the film's bulk crystal in VASP (12 atoms): 678 s on 32 vCPUs (AMD EPYC).", "r²SCAN+rVV10, PBEsol, LDA, RPBE, TASK band edges of the film's bulk crystal in VASP (12 atoms): 100 s on 32 vCPUs (AMD EPYC).", "HSE06 band edges of the film's bulk crystal in VASP (12 atoms): 1,671 s on 32 vCPUs (AMD EPYC).", "r²SCAN+rVV10 Berry phases and PBEsol optical permittivity of the film's bulk crystal in VASP (12 atoms): 1,045 s on 32 vCPUs (AMD EPYC).", "r²SCAN+rVV10 relaxation of an electrode's bulk crystal in VASP (2 atoms): 98 s on 16 vCPUs (AMD EPYC).", "search for an interface's structure with the learned potential PET-MAD, 2 runs (132 atoms): 653 to 846 s each on 32 vCPUs (AMD EPYC).", "first relaxation of a capacitor with the learned potential PET-MAD, 8 runs (168 to 204 atoms): 13 to 27 s each on 8 vCPUs (AMD EPYC, Intel Xeon).", "r²SCAN+rVV10 relaxation of a capacitor in VASP, with steps from PET-MAD, 13 runs (168 to 204 atoms): 1,590 to 8,779 s each on 32 vCPUs (AMD EPYC, Intel Xeon).", "search for a defect's site with the learned potential PET-MAD (204 atoms): 388 s on 32 vCPUs (AMD EPYC).", "r²SCAN+rVV10 single point of a capacitor in VASP, with Bader charges by critic2, 2 runs (204 atoms): 1,277 to 2,072 s each on 32 vCPUs (AMD EPYC).", "PBEsol, LDA, RPBE single points of a capacitor in VASP, 2 runs (204 atoms): 905 to 1,961 s each on 32 vCPUs (AMD EPYC, Intel Xeon).", "PBEsol single point of a capacitor in VASP, 2 runs (204 atoms): 1,255 to 2,238 s each on 32 vCPUs (AMD EPYC, Intel Xeon).", "r²SCAN+rVV10 single point of a capacitor with spin in VASP, 2 runs (204 atoms): 2,656 to 2,903 s each on 32 vCPUs (AMD EPYC).", "TASK single point of a capacitor in VASP (204 atoms): 2,017 s on 32 vCPUs (AMD EPYC).", "r²SCAN+rVV10 band edges and Berry phase of a crystal that repeats the film's middle in VASP (12 atoms): 87 s on 32 vCPUs (AMD EPYC)."]}